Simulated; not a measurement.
{"material": "amorphous Sb₁₆Se₇₀.₆Te₁₃.₄", "family": "chalcogenide glasses", "design": {"Ge": 0, "As": 0, "Sb": 16, "Si": 0, "Ga": 0, "chalcogens": {"Se": 84, "Te": 16}}, "nominal_atomic_percent": {"Sb": 16, "Se": 70.56, "Te": 13.44}, "method": "One small cell of this glass. Two learned potentials were used, both NEPs fitted to r²SCAN-D3. The second is the first, fitted further with 1,739 structures of Sb with S, Se or Te. The second quenched this cell from the melt, at the density of its own larger glasses. The first's quench, which is also among the runs, only gave the glass's own record its density. r²SCAN-D3 in the DFT code relaxed the atoms without spin, with the volume held, and HSE06 was run on the result. A gap lies between a cell's highest filled and lowest empty levels at Γ. The gap without tail states leaves about four orbitals per hundred atoms out of each band. The formation energy is from the elements' crystals, with no correction. The quench is many orders of magnitude faster than any real melt's, and the glass has no hydrogen or pores, so a deposited film may be denser or lighter. This composition may crystallise or unmix when it is really melted. The potentials' structures are approximate, which can leave the gaps a little too narrow, and the second's haven't been compared with measurements. No glass with Sb and without Ge was compared with measurements.", "check_against_measurements": "None of these values has been checked against measurements.", "atoms_in_the_cell": {"Sb": 14, "Se": 59, "Te": 11}, "shows_crystalline_order": false, "formation_energy_ev_per_atom": -0.006, "r2scan_gap_ev": null, "r2scan_gap_without_tail_states_ev": 1.278, "hse06_gap_ev": null, "hse06_gap_without_tail_states_ev": 1.734, "relaxation": {"converged": true, "largest_force_left_ev_per_angstrom": 0.041}, "structure_from_the_learned_potential": {"cubic_cell_side_angstrom": 13.958, "positions_angstrom": {"Sb": [[2.712, 1.77, 3.323], [8.571, 6.529, 13.937], [12.102, 13.775, 10.232], [1.586, 5.095, 0.908], [4.014, 9.682, 0.031], [1.425, 10.08, 10.917], [4.396, 3.747, 11.565], [0.974, 5.044, 4.912], [12.07, 2.342, 7.231], [3.913, 7.422, 8.744], [1.289, 4.965, 9.292], [6.962, 8.605, 3.27], [0.677, 13.153, 13.234], [12.78, 9.049, 8.35]], "Se": [[8.851, 4.21, 7.782], [3.642, 3.421, 5.176], [7.338, 7.563, 6.483], [10.763, 3.651, 3.716], [5.309, 5.356, 7.982], [6.272, 11.279, 6.823], [7.476, 13.235, 6.456], [2.816, 6.438, 10.917], [6.201, 6.179, 1.147], [0.172, 11.704, 6.142], [4.808, 0.102, 3.569], [9.922, 6.854, 2.234], [0.71, 8.5, 2.547], [4.773, 4.531, 3.407], [7.506, 9.389, 0.085], [7.852, 3.193, 5.85], [4.101, 3.189, 1.578], [13.407, 6.479, 0.107], [2.25, 2.158, 11.202], [7.856, 2.837, 10.756], [1.603, 1.688, 13.398], [0.294, 3.636, 2.696], [5.776, 10.944, 3.319], [4.725, 9.892, 11.464], [6.785, 1.314, 3.342], [4.201, 12.488, 0.06], [5.405, 7.572, 5.132], [12.295, 2.398, 9.83], [0.55, 3.033, 6.613], [7.41, 7.343, 10.401], [6.93, 10.619, 8.975], [2.9, 13.94, 6.421], [9.43, 13.739, 10.054], [13.931, 11.671, 2.54], [7.077, 5.074, 11.322], [8.738, 8.959, 5.174], [2.433, 6.871, 2.7], [8.576, 4.539, 4.102], [12.051, 11.303, 7.164], [9.079, 12.351, 2.394], [12.173, 13.949, 12.812], [4.282, 13.78, 8.348], [0.795, 13.621, 7.356], [1.723, 6.803, 7.452], [12.806, 13.731, 2.827], [13.848, 8.506, 4.777], [10.303, 8.19, 8.194], [8.734, 3.782, 0.302], [13.033, 6.149, 10.209], [2.265, 12.269, 2.917], [12.734, 9.988, 10.77], [12.681, 6.491, 4.914], [4.602, 6.799, 13.544], [1.432, 9.642, 13.462], [11.003, 4.741, 7.12], [4.148, 3.546, 8.936], [6.161, 0.934, 7.557], [1.48, 12.702, 10.815], [6.083, 1.662, 11.712]], "Te": [[9.398, 11.367, 9.099], [7.876, 0.332, 1.251], [9.218, 10.751, 12.837], [10.697, 13.172, 4.161], [11.583, 9.772, 13.85], [12.651, 4.791, 12.323], [3.496, 10.399, 4.271], [9.967, 7.244, 10.521], [5.45, 12.369, 11.85], [10.98, 3.228, 1.194], [10.654, 9.265, 2.481]]}}, "structure_relaxed_by_dft": {"cubic_cell_side_angstrom": 13.958, "positions_angstrom": {"Sb": [[2.822, 1.505, 3.858], [8.738, 6.626, 0.176], [12.398, 13.326, 10.074], [1.244, 4.923, 0.871], [4.43, 10.0, 13.608], [1.566, 10.181, 10.805], [4.464, 3.722, 11.666], [0.642, 4.994, 4.79], [11.667, 2.172, 7.616], [3.523, 7.362, 8.889], [1.067, 4.609, 9.34], [6.956, 8.669, 3.066], [0.878, 13.097, 13.228], [13.102, 9.108, 8.315]], "Se": [[8.121, 2.928, 7.73], [3.895, 3.478, 5.162], [7.967, 7.609, 6.199], [10.81, 4.023, 4.052], [5.375, 5.574, 8.351], [5.677, 10.64, 7.795], [6.104, 12.357, 6.399], [2.568, 6.281, 10.984], [6.17, 6.582, 0.987], [0.865, 11.622, 6.596], [5.015, 0.082, 3.478], [9.509, 7.036, 2.692], [0.827, 8.483, 2.436], [4.777, 4.55, 3.201], [7.628, 9.612, 0.046], [8.025, 2.196, 5.458], [3.695, 3.335, 1.508], [13.28, 6.658, 0.06], [2.312, 2.259, 11.323], [8.202, 3.047, 10.896], [1.42, 1.765, 13.437], [13.892, 3.511, 2.696], [5.148, 10.594, 2.908], [4.84, 10.171, 11.027], [6.426, 1.568, 2.286], [4.583, 13.14, 13.334], [5.967, 7.14, 4.997], [12.597, 2.003, 10.011], [13.905, 3.322, 6.803], [7.808, 6.894, 9.916], [7.832, 10.224, 9.094], [2.792, 0.658, 6.438], [9.791, 13.632, 9.639], [13.73, 11.665, 2.325], [7.527, 5.279, 11.576], [8.497, 9.648, 5.181], [2.377, 6.696, 2.5], [8.547, 4.221, 4.405], [12.465, 11.211, 6.854], [8.977, 12.724, 3.326], [12.26, 13.348, 12.662], [4.173, 13.768, 9.203], [0.562, 0.069, 6.65], [1.571, 6.423, 7.49], [12.585, 13.731, 2.348], [0.208, 8.501, 4.697], [10.844, 7.858, 8.063], [8.57, 4.037, 0.842], [12.798, 5.761, 10.107], [2.05, 12.312, 2.69], [12.842, 9.959, 10.752], [12.625, 6.716, 4.761], [4.719, 7.296, 13.229], [1.728, 9.856, 13.35], [10.087, 4.198, 7.93], [4.484, 3.528, 9.026], [6.051, 0.28, 7.932], [1.625, 12.809, 10.76], [6.526, 1.889, 12.078]], "Te": [[9.404, 11.75, 7.946], [8.077, 13.904, 1.258], [9.456, 11.145, 13.267], [10.96, 0.044, 4.264], [11.573, 9.594, 0.218], [12.283, 4.911, 12.481], [3.157, 10.942, 4.54], [10.042, 8.088, 10.491], [5.612, 12.683, 11.169], [10.956, 3.506, 1.434], [10.626, 9.337, 2.83]]}}, "notes_on_the_results": {"why_null": "Values of r2scan_gap_ev and hse06_gap_ev that aren't known to be sound are left out."}, "run_times": ["the first learned potential's quench at 0.5 K/ps in LAMMPS, 4 melts to a run, 4 runs (400 to 401 atoms): 8,951 to 9,447 s each on 4 vCPUs (AMD EPYC).", "the second learned potential's quench at 0.5 K/ps in LAMMPS, 16 melts to a run: 5,784 s on 16 vCPUs (AMD EPYC).", "the second learned potential's quench of small cells in LAMMPS, 6 cells to a run: 96 s on 8 vCPUs (Intel Xeon).", "r²SCAN-D3 relaxation of the atoms in the DFT code, 6 cells to a run: 1,177 s on 16 vCPUs (Intel Xeon).", "HSE06 single point, 6 cells to a run: 237 s on 16 vCPUs (Intel Xeon).", "r²SCAN-D3 single point, 6 cells to a run: 38 s on 16 vCPUs (AMD EPYC)."]}